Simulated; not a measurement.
{"formula": "Ra3Rh(CN)3", "space_group": "P6_3/m", "property": "Bader charges", "method": {"name": "r²SCAN, with Bader's analysis of the density", "program": "our DFT code", "known_error": "In our tests on over 100 crystals, our DFT code's and VASP's mean charges of an element differed by 0.01 e in the median, and by about 0.3 e at most, in perchlorates, where our DFT code's match a calculation with all the electrons."}, "notes": ["A Bader charge is not an oxidation state: in a salt it's usually smaller, and in an alloy it also counts how the atoms share the space.", "Our own script averages the atoms' charges, and gives any maximum of the density on a bond between two like atoms of a non-metal or metalloid to those atoms.", "The values leave out spin–orbit coupling.", "The remaining notes are on the crystal's structure and ground state.", "Nearly all the compounds of Ra from which the hull is built are copies of like elements' compounds, so a missing competing phase is likelier than usual."], "structure": {"cell": {"a": 9.459, "c": 6.013}, "sites": [["Ra", "6h", 0.3788, 0.0726, 0.25], ["Rh", "2c", "1/3", "2/3", 0.25], ["C", "6h", 0.1494, 0.6982, 0.25], ["N", "6h", 0.034, 0.7232, 0.25]], "relaxed_in": "r²SCAN", "starting_structure": "a guess, made by putting other elements into another crystal's structure, with its cell estimated from like compounds, by learned potentials and a fit to DFT's volumes"}, "values": {"mean_charges_e": {"Ra": 1.49, "Rh": -0.37, "C": 0.31, "N": -1.68}, "mean_basin_volumes_Å3": {"Ra": 32.5, "Rh": 29.6, "C": 11.2, "N": 21.0}}, "ground_state": {"method": "r²SCAN", "program": "our DFT code", "energy_above_hull_meV_per_atom": 0, "magnetic_order": "none"}, "notes_on_the_results": {"notes": ["The basins leave out 4% of the cell, where the density is under 0.001 electrons per bohr³.", "The remaining notes are on the crystal's structure and ground state.", "At its size, the gap in r²SCAN is typically 20 to 40% too narrow, by our tests, and can be under half the real one."]}, "run_times": {"this_property": ["Our DFT code, r²SCAN single point with Bader charges (20 atoms, 96 k-points): 75 s on 4 vCPUs (Intel Xeon)."]}}